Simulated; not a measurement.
{"property": "how strain changes a point defect's energies", "host": "monoclinic HfO2", "formula": "HfO2", "defect": "Mg on a site of Hf paired with W on a site of Hf", "symbol": "Mg_Hf–W_Hf", "method": "Plane-wave PAW DFT, in a supercell of 144 sites with one k-point away from Γ, Gaussian smearing of 0.01 eV and no symmetry, at 0 K and without vibrations, dispersion or spin–orbit coupling. Each charge starts from its own lowest site, structure and spin, which a search of many sites, rebonded shapes and random moves had found in r²SCAN and HSE06, without strain and with an older build. HSE06 relaxed the atoms to 0.005 eV/Å without strain, and to 0.01 at each strain of the series. DD-r²SCAN and r²SCAN each moved the atoms again, without strain. Each method has its own lattice and elastic constants, and its cutoff's middle is 510 eV in HSE06, 570 eV in DD-r²SCAN and 570 eV in r²SCAN. DD-r²SCAN is a dielectric-dependent global hybrid on r²SCAN, whose 22.0% of exact exchange is the inverse of r²SCAN's optical permittivity. Each relaxed cell was searched for lower electronic states, with an open shell's net spin held. A strained one starts from the unstrained structure and magnetic order, so another form may come lower under strain. Dipoles come from the stress less the perfect supercell's, averaged over the defect's own symmetry. Charged formation energies have Kumagai and Oba's correction, with r²SCAN's static permittivity and its slope in the strain. Their dipoles take the band edge's own slope, in place of the program's estimated offset.", "known_error": "Against measurements, and as a share of their mean size, HSE06 missed the volumes of 12 dopants in Si, Ge, GaAs and diamond by 20% on average, the pressure shifts of 16 levels in Si, Ge, GaAs and InP by 19%, and the traceless dipoles of 6 defects in Si and diamond by 26%, with every clear sign right. Most of those levels' shifts are largely the band's own. No other host was checked, and so no oxide or nitride.", "definitions": "Strain and stress are positive in tension. The conventional cell's a lies along x and its b in the plane of x and y, and tensors are listed as xx, yy, zz, yz, xz and xy. The elastic dipole is minus the formation energy's slope in the strain, with the atoms' chemical potentials fixed. The relaxation volume is that energy's slope in the pressure, where 1 Å³ is 6.24 meV/GPa. It's the crystal's change of volume at a fixed number of sites. An atom's listed neighbours are only its nearest, and may leave out bonds that are over about a tenth longer. A charged defect's values depend on where its electrons go, and have the Fermi level tied to the valence band's top unless they name the conduction band. Where a strain splits either edge, dipoles and slopes take its mean, while the series takes the highest valence state and the lowest conduction one. Under biaxial strain the crystal is a film on the named plane with a free face, and under uniaxial stress a bar along the named direction with free sides, both by linear elasticity. The values hold only for the printed form and its copies under the host's symmetry. Any form on an unlike site or along an unlike bond wasn't strained, though it can lie close in energy and have slopes of the other sign.", "notes": ["By the search it can also take the charge -3 and +2, at which it wasn't strained.", "All the methods share a supercell and k-point that needn't have the host's symmetry. Where an unpaired electron has nearly equal orbitals to choose from, that can pick one or turn the dipole."], "host_crystal": {"space_group": "P2_1/c", "a_b_c_Å": {"HSE06": [5.127, 5.174, 5.302], "DD-r²SCAN": [5.102, 5.164, 5.274], "r²SCAN": [5.113, 5.182, 5.295]}, "β_in_HSE06_degrees": 99.6, "volume_per_atom_Å3": {"HSE06": 11.56, "DD-r²SCAN": 11.42, "r²SCAN": 11.53}, "bulk_modulus_GPa": {"HSE06": 209, "DD-r²SCAN": 202, "r²SCAN": 195}, "elastic_constants_in_HSE06_GPa": {"C11": 358, "C12": 180, "C13": 107, "C15": 45, "C22": 421, "C23": 174, "C25": -9, "C33": 305, "C35": 2, "C44": 97, "C46": -11, "C55": 101, "C66": 141}, "band_gap_eV": {"HSE06": 5.72, "DD-r²SCAN": 6.59, "r²SCAN": 4.59}, "gap_under_pressure_meV_per_GPa": {"HSE06": 0.4, "DD-r²SCAN": 7.8, "r²SCAN": 5.4}, "dipole_to_add_per_unit_charge_for_the_conduction_band_in_HSE06_eV": [0.9, 1.7, -2.1, 0.0, -2.7, 0.0]}, "states": [{"charge": 0, "net_spin_μB": 0, "structure_in_HSE06": {"point_group_within_0.1_Å": "1", "in_words": "One Mg has 7 O at 2.04 to 2.39 Å, and lies on a site of Hf, which in the perfect crystal has 7 neighbours at a mean 2.15 Å. One W has 7 O at 1.80 to 2.23 Å, and lies on a site of Hf, which in the perfect crystal has 7 neighbours at a mean 2.15 Å.", "nearest_atoms_Å": ["Mg -1.19 0.21 -1.10", "W 1.18 -0.21 1.10", "O -0.25 0.88 0.98", "O 0.12 -1.58 1.78", "O 0.60 -0.77 -0.64", "O 1.90 1.19 2.42", "O -0.05 1.77 -1.79", "O 2.77 -1.22 0.23", "O -1.88 -1.21 -2.51", "O -2.69 1.38 -0.03", "O 2.31 -1.18 2.70", "O 2.31 1.32 -0.07", "O -2.31 -1.32 0.15", "O -2.43 1.37 -2.78"]}, "Bader_charges_and_volumes_in_HSE06": "Mg +1.78 e and 4.9 Å³; W +3.21 e and 8.7 Å³; the perfect host's Hf +2.77 e and 9.8 Å³; the perfect host's O -1.39 e and 12.5 Å³", "elastic_dipole_eV": {"HSE06": [-7.6, -10.2, -7.3, -1.0, 0.1, -1.8], "DD-r²SCAN": [-8.2, -11.2, -7.8, -0.9, 0.0, -1.9], "r²SCAN": [-7.2, -10.1, -7.1, -1.0, 0.1, -1.8]}, "relaxation_volume_Å3": {"HSE06": -6.0, "DD-r²SCAN": -6.5, "r²SCAN": -6.1}, "slopes_of_the_formation_energy": {"meV_per_%_of_biaxial_strain": {"(0 0 1)": {"HSE06": 111, "DD-r²SCAN": 119, "r²SCAN": 105}}, "meV_per_%_of_strain_under_uniaxial_stress": {"[1 0 0]": {"HSE06": 28, "DD-r²SCAN": 31, "r²SCAN": 27}}}}, {"charge": -1, "net_spin_μB": 1, "structure_in_HSE06": {"point_group_within_0.04_Å": "1", "in_words": "One Mg has 6 O at 2.04 to 2.30 Å, and lies on a site of Hf, which in the perfect crystal has 7 neighbours at a mean 2.15 Å. One W has 7 O at 1.85 to 2.22 Å, and lies on a site of Hf, which in the perfect crystal has 7 neighbours at a mean 2.15 Å. The largest moments, in μB, are 0.76 on W.", "nearest_atoms_Å": ["Mg -1.18 0.20 -1.06", "W 1.17 -0.20 1.06", "O -0.28 0.95 0.92", "O 0.10 -1.63 1.79", "O 0.53 -0.85 -0.68", "O -0.07 1.76 -1.82", "O 2.77 -1.24 0.17", "O -1.90 -1.21 -2.53", "O 1.85 1.28 2.48", "O -2.74 1.38 -0.06", "O 2.29 1.33 -0.09", "O 2.32 -1.17 2.69", "O -2.35 -1.32 0.14"]}, "Bader_charges_and_volumes_in_HSE06": "Mg +1.77 e and 4.9 Å³; W +2.86 e and 9.9 Å³", "elastic_dipole_eV": {"HSE06": [-3.7, -9.5, -6.2, 0.3, -0.2, -1.2], "DD-r²SCAN": [-3.2, -10.2, -4.6, 0.4, -0.5, -1.3], "r²SCAN": [-2.8, -9.3, -4.5, 0.3, -0.4, -1.3]}, "relaxation_volume_Å3": {"HSE06": -4.3, "DD-r²SCAN": -3.3, "r²SCAN": -3.3}, "relaxation_volume_with_the_Fermi_level_at_the_conduction_band_Å3": {"HSE06": -4.3, "DD-r²SCAN": -4.6, "r²SCAN": -4.2}, "slopes_of_the_formation_energy": {"meV_per_%_of_biaxial_strain": {"(0 0 1)": {"HSE06": 75, "DD-r²SCAN": 89, "r²SCAN": 77}}, "meV_per_%_of_strain_under_uniaxial_stress": {"[1 0 0]": {"HSE06": -8, "DD-r²SCAN": -15, "r²SCAN": -15}}}}, {"charge": -2, "net_spin_μB": 2, "structure_in_HSE06": {"point_group_within_0.04_Å": "1", "in_words": "One Mg has 6 O at 2.02 to 2.25 Å, and lies on a site of Hf, which in the perfect crystal has 7 neighbours at a mean 2.15 Å. One W has 7 O at 1.96 to 2.21 Å, and lies on a site of Hf, which in the perfect crystal has 7 neighbours at a mean 2.15 Å. The largest moments, in μB, are 1.51 on W.", "nearest_atoms_Å": ["Mg -1.20 0.18 -1.02", "W 1.19 -0.18 1.02", "O -0.44 0.91 0.87", "O 0.50 -0.88 -0.72", "O 0.00 -1.67 1.80", "O -0.12 1.75 -1.85", "O 2.26 1.35 -0.12", "O 2.82 -1.28 0.09", "O 1.83 1.30 2.49", "O -1.95 -1.22 -2.56", "O 2.30 -1.19 2.65", "O -2.85 1.37 -0.11", "O -2.41 -1.34 0.10"]}, "Bader_charges_and_volumes_in_HSE06": "Mg +1.77 e and 4.9 Å³; W +2.49 e and 11.2 Å³", "elastic_dipole_eV": {"HSE06": [3.3, -6.9, -5.0, 0.8, -0.9, -0.2], "DD-r²SCAN": [4.7, -7.5, -2.1, 0.8, -1.4, -0.2], "r²SCAN": [4.3, -7.1, -2.6, 0.8, -1.2, -0.2]}, "relaxation_volume_Å3": {"HSE06": -1.3, "DD-r²SCAN": 0.7, "r²SCAN": 0.2}, "relaxation_volume_with_the_Fermi_level_at_the_conduction_band_Å3": {"HSE06": -1.4, "DD-r²SCAN": -1.8, "r²SCAN": -1.5}, "slopes_of_the_formation_energy": {"meV_per_%_of_biaxial_strain": {"(0 0 1)": {"HSE06": -13, "DD-r²SCAN": 3, "r²SCAN": -1}}, "meV_per_%_of_strain_under_uniaxial_stress": {"[1 0 0]": {"HSE06": -71, "DD-r²SCAN": -86, "r²SCAN": -80}}}}], "levels": [{"transition": "(0/-1)", "above_the_valence_band_eV": {"HSE06": 3.3, "DD-r²SCAN": 3.65, "r²SCAN": 2.7}, "growth_of_its_distance_from_the_valence_band_meV_per_GPa": {"HSE06": 11, "DD-r²SCAN": 20, "r²SCAN": 17}, "growth_of_its_distance_from_the_conduction_band_meV_per_GPa": {"HSE06": -10, "DD-r²SCAN": -12, "r²SCAN": -12}}, {"transition": "(-1/-2)", "above_the_valence_band_eV": {"HSE06": 4.0, "DD-r²SCAN": 4.35, "r²SCAN": 3.31}, "growth_of_its_distance_from_the_valence_band_meV_per_GPa": {"HSE06": 18, "DD-r²SCAN": 25, "r²SCAN": 22}, "growth_of_its_distance_from_the_conduction_band_meV_per_GPa": {"HSE06": -18, "DD-r²SCAN": -17, "r²SCAN": -17}}], "agreement_of_the_methods": "Each of the defect's volumes and slopes has 3 methods. Of the 15 that aren't close to zero, they differ on the sign of 2 (the volume of the charge -2 and the biaxial slope for the charge -2 on (0 0 1)), and their range is a median 18% of the largest size. They agree on the order of the charges' volumes.", "series_in_HSE06": {"hydrostatic_pressure": {"volume_change_%": [-1.5, 0.0, 1.5], "pressure_GPa": [3.05, 0.0, -3.16], "band_gap_eV": [5.732, 5.718, 5.723], "charge_0": {"change_in_formation_energy_meV": [-123, 0, 109], "mean_distance_from_Mg_to_its_5_nearest_O_Å": [2.125, 2.142, 2.161], "mean_distance_from_W_to_its_3_nearest_O_Å": [1.858, 1.859, 1.86]}, "charge_-1": {"change_in_formation_energy_meV": [-74, 0, 90], "mean_distance_from_Mg_to_its_5_nearest_O_Å": [2.128, 2.143, 2.161], "mean_distance_from_W_to_its_3_nearest_O_Å": [1.913, 1.915, 1.918]}, "charge_-2": {"change_in_formation_energy_meV": [-7, 0, 41], "mean_distance_from_Mg_to_its_6_nearest_O_Å": [2.145, 2.158, 2.173], "mean_distance_from_W_to_its_6_nearest_O_Å": [2.087, 2.095, 2.103]}, "(0/-1)_above_the_valence_band_eV": [3.348, 3.298, 3.279], "(-1/-2)_above_the_valence_band_eV": [4.065, 3.999, 3.949]}, "biaxial_strain_on_(0 0 1)": {"strain_%": [-2.0, -1.0, 0.0, 1.0, 2.0], "stress_GPa": [-8.91, -4.41, 0.0, 4.24, 8.28], "volume_change_per_unit_strain": 1.08, "band_gap_eV": [5.882, 5.782, 5.718, 5.67, 5.63], "rise_of_the_valence_top_beyond_its_mean_slope_meV": [-37, -8, 0, -7, -28], "charge_0": {"change_in_formation_energy_meV": [-283, -126, 0, 94, 157], "mean_distance_from_Mg_to_its_5_nearest_O_Å": [2.101, 2.121, 2.142, 2.165, 2.19], "mean_distance_from_W_to_its_3_nearest_O_Å": [1.863, 1.861, 1.859, 1.857, 1.856]}, "charge_-1": {"change_in_formation_energy_meV": [-166, -81, 0, 70, 126], "mean_distance_from_Mg_to_its_5_nearest_O_Å": [2.102, 2.122, 2.143, 2.165, 2.188], "mean_distance_from_W_to_its_3_nearest_O_Å": [1.909, 1.912, 1.915, 1.918, 1.92]}, "charge_-2": {"change_in_formation_energy_meV": [41, 13, 0, -11, -23], "mean_distance_from_Mg_to_its_6_nearest_O_Å": [2.122, 2.14, 2.158, 2.177, 2.195], "mean_distance_from_W_to_its_6_nearest_O_Å": [2.072, 2.084, 2.095, 2.106, 2.117]}, "(0/-1)_above_the_valence_band_eV": [3.416, 3.344, 3.298, 3.274, 3.268], "(-1/-2)_above_the_valence_band_eV": [4.205, 4.093, 3.999, 3.918, 3.849]}, "uniaxial_stress_along_[1 0 0]": {"strain_%": [-1.0, 0.0, 1.0], "stress_GPa": [-2.48, 0.0, 2.59], "volume_change_per_unit_strain": 0.49, "band_gap_eV": [5.737, 5.718, 5.7], "charge_0": {"change_in_formation_energy_meV": [-30, 0, 27], "mean_distance_from_Mg_to_its_5_nearest_O_Å": [2.136, 2.142, 2.149], "mean_distance_from_W_to_its_3_nearest_O_Å": [1.86, 1.859, 1.858]}, "charge_-1": {"change_in_formation_energy_meV": [9, 0, -6], "mean_distance_from_Mg_to_its_5_nearest_O_Å": [2.137, 2.143, 2.15], "mean_distance_from_W_to_its_3_nearest_O_Å": [1.915, 1.915, 1.916]}, "charge_-2": {"change_in_formation_energy_meV": [73, 0, -70], "mean_distance_from_Mg_to_its_6_nearest_O_Å": [2.155, 2.158, 2.162], "mean_distance_from_W_to_its_6_nearest_O_Å": [2.092, 2.095, 2.098]}, "(0/-1)_above_the_valence_band_eV": [3.337, 3.298, 3.265], "(-1/-2)_above_the_valence_band_eV": [4.063, 3.999, 3.935]}}, "run_times": ["HSE06 relaxation and search for lower states of the perfect supercell, in the DFT code (144 atoms): 42 s on one H200.", "HSE06 relaxation and search for lower states, in the DFT code, 3 runs (144 atoms): 40 to 60 s each on one H100.", "HSE06 relaxations and searches for lower states under strain of the perfect supercell, in the DFT code, 2 runs (144 atoms): 76 to 92 s each on one H200.", "HSE06 relaxations and searches for lower states under strain of the perfect supercell, in the DFT code (144 atoms): 138 s on one H100.", "HSE06 relaxations and searches for lower states under strain, in the DFT code, 3 runs (144 atoms): 261 to 350 s each on one H100.", "DD-r²SCAN relaxation and search for lower states of the perfect supercell, in the DFT code (144 atoms): 56 s on one H200.", "DD-r²SCAN relaxation and search for lower states, in the DFT code, 3 runs (144 atoms): 58 to 79 s each on one H100.", "r²SCAN relaxation and search for lower states of the perfect supercell, in the DFT code (144 atoms): 178 s on 16 vCPUs (AMD EPYC).", "r²SCAN relaxation and search for lower states, in the DFT code, 3 runs (144 atoms): 278 to 514 s each on 16 vCPUs (AMD EPYC 9755, Intel Xeon Platinum 8259CL)."]}